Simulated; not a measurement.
{"what": "One Ar atom of 35 eV hits bare monoclinic HfO₂(-111), along the normal, as an ion from a plasma would", "aimed_at": "a point 0.1 Å from the highest Hf atom", "series": "Other records change one of the energy, the projectile, the angle, the aim and the surface.", "method": "Born–Oppenheimer dynamics on r²SCAN forces from plane-wave PAW DFT in VASP, at a cutoff of 400 eV, with the PAW files O_GW_new, Hf_sv_GW and Ar_GW, the Γ point, Gaussian smearing of 0.08 eV and no dipole correction. Our script moved the atoms by velocity Verlet, with a varying time step. The slab was relaxed in r²SCAN, to forces of 0.03 eV/Å, and starts at rest, with no thermal or zero-point motion. The Ar arrives as a neutral atom with 35 eV far from the surface, and stands for an ion that has been neutralised on its way in. The atoms at the slab's back are on weak springs, with friction and a mass of at least 16 daltons, so that they take up the shock as a deep solid would. Atoms over 4.6 Å to the side of the first contact have a weaker friction, which takes up what would have spread sideways, unless the projectile has touched them or they're off their sites. Spin-polarised states are tried as atoms come loose. They're also tried every 70 steps while a bond is broken. From 191 fs on, up to 32 more trials come every four steps while a recoil of B, C, N, O, S, Se, Mo or W that has been torn from its bonds has no moment, or has come back with a high spin (when a lower one is tried), and up to 20 of them every ten steps while a bond is broken and there's no spin. A torn recoil counts as loose. If a trial's state is lower, and the atom or group that gains the moment is loose, that gets the difference back as motion, having been pulled back by too high a state. Otherwise the difference is lost. Whatever comes clear of the slab is taken out of the cell, and its energy is corrected for the rest of its way by calculating it and the slab apart. The run ends 60 fs after the last atom had 1 eV or was on its way out, or at a limit of time or steps. It goes on for up to 510 fs after the hardest collision while a halogen, or a projectile heavier than He, is driven in and most of the energy is potential, since it may then rebound. This one first stopped at 191 fs, and was continued in case a displaced atom had been slow only at its turning point. If a bond has changed, an atom other than H is over 2 Å from its place, or the slab has gained or lost an atom, it's then relaxed with its back held, which is a sudden quench.", "surface": "The slab was cut from the bulk crystal, with 3 trilayers, of which the lowest is held. Its back is bare and relaxed. For this impact it was thickened by 3.2 Å of its crystal. The cell is Hf₄₈O₉₆, over 131 Å², and 12.0 Å thick. Here only 27 atoms count as its back, and the rest are free.", "known_errors": "This is one trajectory, and no yield or mean. The first collision changes smoothly with the aim and the energy, but what leaves and what damage stays can change wholly with a shift of a few tenths of an Å, as a real surface's vibrations would bring. The surface is undamaged, where one under a plasma is soon disordered. The electrons stay in their ground state, so an ion's neutralisation energy and any heating of the electrons are left out. Along the part of its path that lies no more than 1 Å outside the slab, Lindhard and Scharff's formula puts the projectile's loss to them at 0.5 eV (1% of its energy), which is only a rough guide for so slow an atom, and ignores the slab's gap, which should lessen it. The usual cells' sizes and frictions were tested with the learned potential NEP89 and a ZBL repulsion, on 780 impacts of Ar at 25 to 75 eV on 13 surfaces, against cells of about 800 to 1,500 atoms, which for the amorphous ones were wider but no deeper. The projectile's fate was the same in 97%, and the energy that it kept differed by a mean 0.4% of the impact's. Where either cell lost an atom off its top, both lost as many in about 70%. The counts of broken bonds differed by 28% of their mean. This sort of impact hasn't been checked against measurements.", "doubts": ["Some of these results are doubtful; see the notes after them."], "depths": "Depths count down from the host's top, which is the highest atom of its own elements in the slab at rest, outside any loose molecule, and are negative above that. Bonds are judged by distance.", "first_atoms_near_the_line_of_flight_in_r²SCAN": [{"atom": "O", "depth_Å": 0.0, "off_the_line_by_Å": 1.69, "bonded_to": "2 Hf", "its_shortest_bond_Å": 1.97, "Bader_charge_e": -1.19}, {"atom": "Hf", "depth_Å": 0.9, "off_the_line_by_Å": 0.1, "bonded_to": "6 O", "its_shortest_bond_Å": 1.97, "Bader_charge_e": 2.62}, {"atom": "O", "depth_Å": 2.5, "off_the_line_by_Å": 1.15, "bonded_to": "3 Hf", "its_shortest_bond_Å": 2.0, "Bader_charge_e": -1.28}, {"atom": "O", "depth_Å": 2.18, "off_the_line_by_Å": 1.94, "bonded_to": "4 Hf", "its_shortest_bond_Å": 2.11, "Bader_charge_e": -1.36}], "outcome_in_r²SCAN": "The Ar is reflected, and keeps 15.52 eV (44.3% of its energy). Nothing else leaves within 590 fs. No bond is left broken or new.", "the_trajectory_in_r²SCAN": {"fs": 590, "steps": 228, "the_projectile's_greatest_depth_Å": -0.5, "its_closest_approaches_Å": {"Hf": 1.48, "O": 1.97}, "what_came_clear": [{"what": "Ar", "through": "the top", "clear_after_fs": 59, "kinetic_energy_far_away_eV": 15.52, "degrees_from_the_normal": 10, "turned_by_degrees": 170, "cost_of_the_rest_of_its_way_when_taken_out_eV": 0.03}], "greatest_kinetic_energy_of_one_of_the_slab's_atoms_eV": {"O": {"in_the_trajectory": 2.76, "from_a_head-on_collision_of_two_free_atoms": 28.59}, "Hf": {"in_the_trajectory": 16.43, "from_a_head-on_collision_of_two_free_atoms": 20.92}}, "where_the_energy_is_at_the_end_eV": {"the_motion_of_all_that_left": 15.52, "the_motion_of_all_that_stayed": 5.18, "potential_energy": 6.12, "taken_up_by_friction": 9.27, "lost_by_the_total's_error": -1.09}, "some_steps": {"columns": ["fs", "the projectile's depth, Å", "its kinetic energy, eV", "its nearest atom, Å", "the slab's kinetic energy, eV", "the potential energy, eV"], "rows": [[1.0, -3.52, 35.02, "O 3.90", 0.0, -0.02], [6.0, -2.87, 35.04, "O 3.33", 0.0, -0.03], [11.0, -2.22, 34.95, "O 2.79", 0.0, 0.06], [16.0, -1.57, 34.0, "O 2.32", 0.02, 0.97], [21.2, -0.93, 26.25, "Hf 1.83", 0.34, 8.32], [26.2, -0.52, 2.29, "Hf 1.48", 4.21, 28.75], [32.7, -0.74, 11.36, "Hf 1.92", 16.43, 7.22], [40.7, -1.4, 15.21, "O 2.65", 16.27, 3.76], [48.3, -2.04, 15.53, "O 3.02", 14.04, 5.69], [55.8, -2.68, 15.56, "O 3.53", 12.76, 6.94], [98.2, null, null, null, 6.7, 13.0], [560.4, null, null, null, 5.96, 5.82]]}}, "the_hardest_collision": {"about": "The step with the greatest force on the projectile, before anything had left. Its potential energy counts from the slab at rest and the projectile far away, and is a single point in each method on r²SCAN's structures.", "fs": 26.2, "depth_Å": -0.52, "nearest_atom": "Hf", "distance_Å": 1.48, "r²SCAN_force_eV_per_Å": 102.6, "the_projectile's_kinetic_energy_eV": 2.29, "potential_energy_eV": {"r²SCAN": 28.75, "r²SCAN+rVV10": 28.57, "PBEsol": 27.83, "RPBE": 29.56, "HSE06": 28.61}, "the_methods'_spread": "1.73 eV, which is 5% of the impact's energy"}, "starting_structure": {"about": "36 atoms at and beneath the first contact, relaxed in r²SCAN. All places are in Cartesian Å, with x and y from the aim, and z from the host's top. The line of flight crosses x = y = 0 at z = -0.90.", "cell": [[11.87, 0.0, 0.0], [-4.945, 11.033, 0.0], [0.0, 0.0, 26.0]], "r²SCAN_gap_on_these_k-points_eV": 4.42, "atoms": ["O 1.43 -0.90 0.00", "O -4.18 2.77 0.00", "O -1.24 1.86 -0.44", "O 4.37 -1.82 -0.44", "O -1.31 -1.90 -0.56", "O 4.96 1.78 -0.56", "O -0.65 5.46 -0.56", "Hf -0.09 -0.03 -0.90", "O 1.19 1.65 -0.96", "O -5.07 -2.03 -0.96", "O 1.32 -3.39 -1.17", "O -4.29 0.29 -1.17", "O 1.98 3.97 -1.17", "Hf -0.04 3.39 -1.18", "Hf -0.70 -3.96 -1.18", "Hf 2.52 -1.72 -1.43", "Hf -3.09 1.96 -1.43", "Hf -3.16 -1.50 -1.48", "Hf 3.10 2.18 -1.48", "O 3.52 0.17 -1.97", "O -2.08 3.85 -1.97", "O -2.74 -3.51 -1.97", "O -1.94 0.07 -2.18", "O 0.83 -0.79 -2.50", "O 0.01 3.03 -3.14", "O -0.65 -4.32 -3.14", "O 2.71 2.11 -3.54", "O -3.55 -1.57 -3.54", "O 2.85 -1.68 -3.76", "O -2.75 2.00 -3.76", "Hf 3.87 0.24 -4.08", "O -1.13 -1.82 -4.22", "Hf -2.24 0.02 -4.30", "Hf 0.82 -1.23 -4.49", "O -0.31 0.59 -4.62", "Hf 0.96 2.17 -4.77"]}, "notes_on_the_results": {"doubts": ["The total energy rose by up to 1.10 eV (3% of the impact's energy)."]}, "run_times": ["r²SCAN relaxation in VASP (144 atoms): 2,528 s on 32 vCPUs (Intel Xeon).", "single points of a free atom or molecule in VASP, in several spin states (r²SCAN) (1 atoms): 32 s on 16 vCPUs (AMD EPYC).", "a leg of a r²SCAN trajectory in VASP, 5 runs (145 atoms): 645 to 7,345 s each on 32 vCPUs (AMD EPYC, Intel Xeon).", "r²SCAN relaxation in VASP, after an impact (144 atoms): 3,272 s on 32 vCPUs (AMD EPYC).", "single points in VASP (r²SCAN, r²SCAN+rVV10, PBEsol, RPBE), 2 runs (144 to 145 atoms): 761 to 798 s each on 32 vCPUs (Intel Xeon).", "single points of a free atom or molecule in VASP, in several spin states (r²SCAN, r²SCAN+rVV10, PBEsol, RPBE) (1 atoms): 54 s on 16 vCPUs (AMD EPYC).", "r²SCAN single point in VASP, with Bader's charges by critic2 (144 atoms): 340 s on 32 vCPUs (Intel Xeon).", "single points in VASP (r²SCAN, HSE06), 2 runs (144 to 145 atoms): 2,764 to 3,046 s each on 32 vCPUs (AMD EPYC, Intel Xeon).", "single points of a free atom or molecule in VASP, in several spin states (r²SCAN, HSE06) (1 atoms): 52 s on 16 vCPUs (AMD EPYC)."]}